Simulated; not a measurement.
{"material": "Fm-3m Rh(110) on P-3m1 SnSe₂(0001)", "family": "metals on semiconductors and insulators", "design": {"substrate": "SnSe2", "film": "Rh", "fit": 1}, "method": "One abrupt interface between two stoichiometric slabs in vacuum, at 0 K, with the film strained to the substrate. Indices are on the axes of each space group's standard setting. Each crystal was relaxed beforehand in r²SCAN+rVV10 in VASP. The learned potential PET-MAD ranked its faces and endings, and with D3 chose the arrangement, and but for magnetic metals and some other magnets set the film's thinning and inner displacements and each slab's far face, which DFT holds as they are. r²SCAN+rVV10 in our DFT code (PAW, 480 eV, dipole correction) relaxed up to 6 Å on each side of the interface, and the same atoms of each slab alone, for up to three pairs of endings. The values are those of the pair with the highest work of separation less the cost of its two cuts, which is the potential's less what the bare slabs gain in DFT. Band edges are those of the unstrained bulk crystals in HSE06, plus any spin–orbit shift from r²SCAN in VASP, lined up by the atoms' potentials in each slab's middle, and followed to the interface along any field there.", "check_against_measurements": {"summary": "The barriers were compared with published measurements on 249 pairs, whatever face was measured and with a pair's two barriers related by its measured gap, and were 0.45 eV off for electrons and 0.53 for holes (root mean square), with the largest misses on wide gaps. Their differences between two substrates under one metal beat predicting none, though for electrons only narrowly without the gaps of over 5 eV, but those between two metals on one substrate didn't: they were 0.44 eV off against 0.38, though 70% of those measured at 0.2 eV or more had the right sign. The works were compared with those of 62 pairs, mostly from liquid drops on ceramics or glass and then raised by 28% (the median by which the solid metals' calculated surface energies exceed their liquids' measured surface tensions), and were 0.76 J/m² too high on average, most of all on nitrides, SiC and diamond, and their differences were worse than predicting none (1.04 against 0.54 J/m²). The dipole is unchecked. Where two metals' barriers were calculated to differ by 0.65 eV or more, the measured difference was typically a third of that, so a ranking of metals is the calculation's, and may not hold in real contacts. The 25 electron barriers that were calculated at 0.6 eV or less, with 1.5 eV or more for holes, were 0.5 eV too low on average. About a fifth of the library was added after this comparison: most of its magnets, ordered alloys and semimetals, every crystal of over 24 atoms, and those with Pr, Nd or a noble gas. Eleven electron barriers with those metals, seven of them Cr's, were then 0.77 eV off, or 0.43 without Cr on BN, which was 2.2 eV too low. Three more were stopped unfinished.", "properties": {"electron barrier": {"bar": "missed, with an error in a change of substrate of 0.63 eV, against a bar of 0.40 and 1.31 for predicting no change", "least_change_taken_as_resolved": "0.65 eV"}, "hole barrier": {"bar": "missed, with an error in a change of substrate of 0.80 eV, against a bar of 0.40 and 1.71 for predicting no change", "least_change_taken_as_resolved": "0.8 eV"}}, "failed": {"a barrier's change between two metals on one substrate": "an error of 0.44 eV, against a bar of 0.40 and 0.38 for predicting no change", "work of separation": "an error in a change of 1.04 J/m², against a bar of 0.45 and 0.54 for predicting no change"}}, "known_limit": "Against measurements of liquid metals on crystals with a gap, this method's works of separation did worse than predicting no change. They are those of ideal, clean faces, and can be many times the measured ones, above all on diamond, SiC and nitrides.", "warnings": ["Nothing tests how far the two crystals would react in time, or whether this interface could be grown. Other faces, endings or oxygen contents can give very different values."], "caution": "Some of these results are doubtful; see the notes after them.", "substrate": {"formula": "SnSe2", "space_group": "P-3m1", "lattice_lengths_A": [3.835, 3.835, 6.22], "face": "(0001)", "cells_in_the_ending": 1, "outer_planes_before_relaxing": "Se, Sn at 1.6 Å", "on_the_relaxed_bare_face": "each element's outermost atom lies at a depth of 0.0 Å for Se and 1.6 Å for Sn", "hse06_gap_eV": 1.27, "r2scan_rvv10_gap_without_spin_orbit_coupling_eV": 0.89, "spin_orbit_coupling_included": true, "bare_ionisation_energy_eV": 6.45, "bare_electron_affinity_eV": 5.18}, "film": {"formula": "Rh", "space_group": "Fm-3m", "lattice_lengths_A": [3.795, 3.795, 3.795], "face": "(110)", "cells_in_the_ending": 1, "outer_planes_before_relaxing": "Rh, Rh at 1.3 Å, Rh at 2.7 Å", "note": "The lattice lengths are the unstrained crystal's, and the bare levels the strained film's.", "bare_work_function_eV": 4.57}, "fit": "5 cells of Rh(110) on 4 of SnSe₂(0001), with [001] along [11-20], in 50.9 Å² and 93 atoms; the film is strained by +1.1% and −1.0% in the plane and +0.1% along its normal", "values": {"electron_barrier_eV": 0.16, "hole_barrier_eV": 1.11, "work_of_separation_J_per_m2": 2.54, "shortest_distance_across_A": 2.34, "interface_dipole_eV": -0.77}, "standard_errors": {"electron_barrier_eV": 0.2, "hole_barrier_eV": 0.2, "interface_dipole_eV": 0.2}, "definitions": {"electron_barrier_eV": "The substrate's conduction edge less the Fermi level.", "hole_barrier_eV": "The Fermi level less the substrate's valence edge.", "work_of_separation_J_per_m2": "The energy to part the interface into two relaxed slabs, with the film still strained.", "shortest_distance_across_A": "The shortest distance between an atom of the substrate and one of the film.", "interface_dipole_eV": "How far joining raises the film's levels against the substrate's, from where a common vacuum level puts them.", "standard_errors": "Rough allowances for tied endings, a field in a slab, charge in r²SCAN's bands or a semimetal's gap on the k-mesh. They aren't statistical, and leave out the method's own error."}, "search": ["the learned potential PET-MAD, with D3's dispersion, relaxed 32 placings, and has a work of separation of 2.41 J/m² for this one", "SnSe₂ ends, before relaxing and in one cell of its face, in Se, Sn at 1.6 Å"], "other_endings": [], "bonding": "shortest distance across 2.34 Å (Rh–Se, the film's atom first); contacts within 1.17 times their covalent radii and 0.7 Å of both atoms' shortest: Rh–Se 27.5 per nm² at 2.34–2.55 Å, Rh–Sn 2.0 per nm² at 2.60 Å", "structure": {"cell_A": [[3.834, 0.0, 0.0], [0.0, 13.283, 0.0], [0.0, 0.0, 48.0]], "symbols": "Se Sn Se Se Sn Se Se Sn Se Se Sn Se Se Sn Se Se Sn Se Se Sn Se Se Sn Se Se Sn Se Se Sn Se Se Sn Se Se Sn Se Se Sn Se Se Sn Se Se Sn Se Se Sn Se Rh Rh Rh Rh Rh Rh Rh Rh Rh Rh Rh Rh Rh Rh Rh Rh Rh Rh Rh Rh Rh Rh Rh Rh Rh Rh Rh Rh Rh Rh Rh Rh Rh Rh Rh Rh Rh Rh Rh Rh Rh Rh Rh Rh Rh", "substrate_atoms": 48, "positions_from_the_learned_potential_A": [[1.92, 1.11, 6.73], [0.01, 0.0, 8.3], [0.0, 2.22, 9.87], [1.92, 1.11, 12.91], [0.0, 0.0, 14.48], [3.83, 2.21, 16.06], [1.92, 1.11, 19.13], [0.0, 0.0, 20.7], [3.83, 2.21, 22.28], [1.89, 1.49, 25.96], [3.81, 13.22, 26.93], [3.8, 1.49, 29.61], [0.01, 4.43, 6.73], [1.93, 3.32, 8.3], [1.92, 5.54, 9.87], [0.0, 4.43, 12.91], [1.92, 3.32, 14.48], [1.92, 5.53, 16.06], [0.0, 4.43, 19.13], [1.92, 3.32, 20.7], [1.92, 5.53, 22.28], [3.81, 4.44, 26.14], [1.89, 3.65, 27.88], [1.9, 6.58, 28.75], [1.92, 7.75, 6.73], [0.01, 6.64, 8.3], [0.0, 8.86, 9.87], [1.92, 7.75, 12.91], [0.0, 6.64, 14.48], [0.0, 8.86, 16.06], [1.92, 7.75, 19.13], [0.0, 6.64, 20.7], [0.0, 8.86, 22.28], [1.9, 7.71, 24.89], [3.82, 7.04, 26.69], [3.81, 9.4, 29.61], [0.01, 11.07, 6.73], [1.93, 9.97, 8.3], [1.92, 12.18, 9.87], [0.0, 11.07, 12.91], [1.92, 9.96, 14.48], [1.92, 12.18, 16.06], [0.0, 11.07, 19.13], [1.92, 9.96, 20.7], [1.92, 12.18, 22.28], [3.82, 11.24, 25.16], [1.89, 9.91, 26.57], [1.89, 12.1, 28.7], [1.88, 2.82, 41.27], [3.8, 4.15, 40.07], [1.88, 5.48, 38.71], [3.79, 4.15, 37.34], [1.88, 2.82, 36.05], [3.8, 4.14, 34.7], [1.88, 2.83, 33.3], [3.8, 4.15, 32.02], [1.88, 2.9, 30.4], [1.88, 5.48, 41.27], [3.8, 6.8, 40.07], [1.88, 8.14, 38.71], [3.79, 6.81, 37.34], [1.88, 5.48, 36.05], [3.79, 6.81, 34.71], [1.88, 5.47, 33.38], [3.8, 6.78, 32.06], [1.88, 5.42, 30.8], [1.88, 8.13, 41.27], [3.8, 9.46, 40.07], [1.88, 10.79, 38.71], [3.79, 9.46, 37.34], [1.88, 8.14, 36.05], [3.79, 9.47, 34.73], [1.88, 8.13, 33.33], [3.79, 9.45, 32.09], [1.88, 8.1, 30.56], [1.88, 10.79, 41.27], [3.8, 12.12, 40.07], [1.88, 0.17, 38.71], [3.79, 12.12, 37.34], [1.88, 10.79, 36.05], [3.8, 12.12, 34.69], [1.88, 10.79, 33.35], [3.8, 12.12, 32.05], [1.88, 10.77, 30.66], [1.88, 0.16, 41.27], [3.8, 1.49, 40.07], [1.88, 2.82, 38.71], [3.79, 1.49, 37.34], [1.88, 0.17, 36.05], [3.79, 1.49, 34.72], [1.88, 0.17, 33.35], [3.8, 1.51, 32.08], [1.88, 0.18, 30.63]], "relaxed_positions_A": [[1.92, 1.11, 6.73], [0.01, 0.0, 8.3], [0.0, 2.22, 9.87], [1.92, 1.11, 12.91], [0.0, 0.0, 14.48], [3.83, 2.21, 16.06], [1.92, 1.11, 19.13], [0.0, 0.0, 20.7], [3.83, 2.21, 22.28], [1.89, 1.57, 26.04], [3.81, 13.3, 27.04], [3.8, 1.46, 29.65], [0.01, 4.43, 6.73], [1.93, 3.32, 8.3], [1.92, 5.54, 9.87], [0.0, 4.43, 12.91], [1.92, 3.32, 14.48], [1.92, 5.53, 16.06], [0.0, 4.43, 19.13], [1.92, 3.32, 20.7], [1.92, 5.53, 22.28], [3.81, 4.51, 26.31], [1.89, 3.72, 28.0], [1.89, 6.61, 28.77], [1.92, 7.75, 6.73], [0.01, 6.64, 8.3], [0.0, 8.86, 9.87], [1.92, 7.75, 12.91], [0.0, 6.64, 14.48], [0.0, 8.86, 16.06], [1.92, 7.75, 19.13], [0.0, 6.64, 20.7], [0.0, 8.86, 22.28], [1.9, 7.7, 24.84], [3.81, 7.19, 26.72], [3.8, 9.41, 29.68], [0.01, 11.07, 6.73], [1.93, 9.97, 8.3], [1.92, 12.18, 9.87], [0.0, 11.07, 12.91], [1.92, 9.96, 14.48], [1.92, 12.18, 16.06], [0.0, 11.07, 19.13], [1.92, 9.96, 20.7], [1.92, 12.18, 22.28], [3.81, 11.35, 25.19], [1.9, 9.94, 26.5], [1.89, 12.09, 28.67], [1.89, 2.78, 41.28], [3.8, 4.11, 40.09], [1.89, 5.44, 38.73], [3.8, 4.12, 37.36], [1.88, 2.79, 36.07], [3.8, 4.1, 34.72], [1.88, 2.8, 33.34], [3.8, 4.12, 32.02], [1.89, 2.85, 30.46], [1.89, 5.44, 41.28], [3.8, 6.77, 40.09], [1.89, 8.1, 38.73], [3.8, 6.77, 37.36], [1.88, 5.44, 36.07], [3.8, 6.77, 34.73], [1.88, 5.43, 33.4], [3.8, 6.74, 32.06], [1.88, 5.41, 30.78], [1.89, 8.1, 41.28], [3.8, 9.43, 40.09], [1.89, 10.76, 38.73], [3.8, 9.43, 37.36], [1.88, 8.1, 36.07], [3.8, 9.43, 34.75], [1.88, 8.09, 33.37], [3.8, 9.42, 32.13], [1.88, 8.08, 30.65], [1.89, 10.75, 41.28], [3.8, 12.08, 40.09], [1.89, 0.13, 38.73], [3.8, 12.08, 37.36], [1.88, 10.76, 36.07], [3.8, 12.09, 34.71], [1.88, 10.75, 33.37], [3.8, 12.09, 32.05], [1.88, 10.76, 30.68], [1.89, 0.13, 41.28], [3.8, 1.46, 40.09], [1.89, 2.79, 38.73], [3.8, 1.46, 37.36], [1.88, 0.13, 36.07], [3.8, 1.46, 34.75], [1.88, 0.14, 33.37], [3.8, 1.46, 32.11], [1.88, 0.13, 30.66]], "largest_force_eV_per_A": 0.055}, "notes_on_the_results": {"warnings": ["The Fermi level has reached r²SCAN's own conduction band, whose carriers hold it back, so the barriers are less sure. The edges are read just behind the relaxed atoms.", "The joined cell has rearranged, moving an atom of Se in SnSe₂ by 1.4 Å, and another search could end elsewhere.", "The crystals have begun to react or mix, and the values include that. These atoms have lost at least half of their shortest bonds to their own crystal, and are bonded to the other: 1 Se of SnSe₂ (from Sn to Rh)."]}, "run_times": ["structure search with the learned potential PET-MAD and D3 (93 atoms): 143 s on 16 vCPUs (Intel Xeon).", "r²SCAN+rVV10 potentials and edges of a bulk crystal in our DFT code (3 atoms): 5 s on 16 vCPUs (Intel Xeon).", "HSE06 band edges of a bulk crystal in our DFT code (3 atoms): 6 s on 16 vCPUs (AMD EPYC).", "r²SCAN+rVV10 relaxation of a slab in our DFT code, 3 runs (45 to 93 atoms): 42 to 488 s each on 16 vCPUs (Intel Xeon).", "r²SCAN+rVV10 single point of a slab in our DFT code, 3 runs (45 to 93 atoms): 70 to 351 s each on 16 vCPUs (Intel Xeon)."]}